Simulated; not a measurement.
{"subject": "Diffusion of O along the coincidence interface of Mo(110) with Ta-terminated WC-type TaN(0001)", "series": ["Solutes and the host's own atoms diffusing along the coincidence interface of Mo(110) with Ta-terminated WC-type TaN(0001), in which the moving element changes", "Diffusion of O along interfaces of Mo (bcc), in which the liner or cap changes"], "method": "Plane-wave PAW r²SCAN, at a cutoff of 540 eV, with no spin–orbit coupling, zero-point energy, tunnelling or entropy. The periodic cell has 188 sites and one defect, 7.7 Å from its images. Its size is fixed, as are the atoms at its second interface, 13.5 Å away through the Mo and 11.1 Å on the other side. The perfect crystal's cell has 128 sites, and meshes that are about as dense. A learned potential proposed the defect's forms and the hops between them, some of several atoms at once, from 4.5 Å into the Mo, where heights are negative, to 1.0 Å beyond the interface. The guest wasn't tried on the sites of the TaN or inside that, where it may lie lower. An optimiser of ours then relaxed on r²SCAN's forces the forms that might be lowest, and the forms and saddles of the lowest routes, aiming at 0.03 eV/Å, on 3 k-points and with a Gaussian smearing of 0.25 eV. Those runs had no spin. Hops in which atoms pass from site to site in a ring round the cell were left out. Each relaxed hop was traced from end to end, in steps that move no atom by more than about 1 Å, so a short one may have no points but its ends and its top. No frequencies were calculated. Each energy is a single point on 23 k-points, with a search for lower electronic states, extrapolated from a smearing of 0.15 eV. There the program solves a few k-points and interpolates to the rest, and the search's trials take a coarser mesh. The other methods are such single points on r²SCAN's deciding structures, on 23 k-points, scaled to their own volume of Mo: PBEsol (510 eV, lengths × 0.9932) and RPBE (510 eV, lengths × 1.008). Lengths, charges and moments are r²SCAN's. A route is a chain of hops that carries O on without end, at least partly along the named direction, and its migration barrier is its highest point over that defect's lowest form. Each activation energy counts from the lowest state in its own cell, so where the interface binds the mover it can have a higher one than the crystal and still carry more. An activation energy adds the cost of forming that defect from the lowest state of O in the same cell, with the host's atoms taken from or given to the perfect crystal. O was made to travel only as an interstitial.", "known_errors": "In random cases without a gap, a second search, twice as hard and on another potential, changed the easiest direction's value by 0.03 eV on average (2% of the mean value), and by over 0.1 eV in 4 of 32, and the other direction's by 0.02 eV on average (1% of the mean value), and by over 0.1 eV in 3 of 32. In tests, mostly of metals' grain boundaries, a new search in a cell of about twice the area changed the easiest direction's value by 0.15 eV on average (8% of the mean value), and by over 0.1 eV in 7 of 12, and the other direction's by 0.13 eV on average (6% of the mean value), and by over 0.1 eV in 3 of 11. One ordered boundary or interface at 0 K isn't a real one, which is more disordered and has many routes.", "lab_check": "This sort missed its lab check, of activation energies along wires' interfaces. Differences between liners or caps were off by 0.39 eV, or 128% of their measured size. Real liners and caps are often amorphous, and ours are crystals.", "clean_interface": {"method": "r²SCAN", "surface_cells_of_wire_and_partner": [15, 14], "angle_between_their_shortest_lattice_vectors_deg": 0.4, "wire_strain_percent": 0, "partner_principal_strains_percent": [1.4, -0.7], "wire_thickness_A": 13.5, "partner_thickness_A": 11.0, "wire_atoms_in_a_full_layer": 15, "wire_atoms_added_at_the_interface": 0, "wires_outer_layers": [{"atoms": 15, "spacing_from_the_partners_first_layer_A": 2.37}], "pairs_across_the_interface": {"Mo-N": {"shortest_A": 3.87}, "Mo-Ta": {"shortest_A": 2.72, "within_3.89_A": {"pairs_per_nm2": 53.2, "mean_A": 3.09}}}, "work_of_separation_J_m2": 5.8, "work_of_parting_one_layer_within_the_wire_J_m2": 6.04, "found_by": "learned potentials' searches over translations and the number of the wire's atoms, with the lowest forms relaxed in r²SCAN. The orientation and termination were chosen, and the interface was kept sharp."}, "doubts": ["Some of these results are doubtful; see the notes after them."], "in_the_perfect_crystal": [{"defect": "O on a site", "searched": {"PET-MAD": {"starts": 5, "forms": 1}, "r²SCAN": {"forms": 1}}, "forms": [{"form": "A", "O": {"neighbours_A": {"Mo": [2.03, 2.18, 2.19, 2.19, 2.19]}, "next_atom_beyond_those_A": 3.43, "Voronoi_volume_A3": 13.4, "from_the_nearest_Mo_site_A": 1.3, "Bader_charge_e": -1.2}, "over_the_lowest_form_eV": {"r²SCAN": 0.0}}], "lowest_form_over_the_lowest_state_of_O_here_eV": {"r²SCAN": 0.33, "PBEsol": 0.28, "RPBE": 0.25}}, {"defect": "O as an interstitial", "searched": {"PET-MAD": {"starts": 22, "forms": 2, "paths": 24}, "r²SCAN": {"forms": 1, "paths": 1, "further_tops_looked_at": 3}}, "forms": [{"form": "A", "O": {"neighbours_A": {"Mo": [1.93, 1.93, 2.19, 2.22, 2.27, 2.31]}, "next_atom_beyond_those_A": 3.49, "Voronoi_volume_A3": 9.8, "Bader_charge_e": -1.29}, "over_the_lowest_form_eV": {"r²SCAN": 0.02}}], "lowest_form_over_the_lowest_state_of_O_here_eV": {"r²SCAN": 0.0, "PBEsol": 0.0, "RPBE": 0.0}, "main_hops": [{"hop": 1, "between_forms": ["A", "A"], "atoms_that_move_A": [["O", 1.63]], "O_at_the_top": {"neighbours_A": {"Mo": [1.95, 1.96, 1.97, 1.97]}, "next_atom_beyond_those_A": 2.86, "Voronoi_volume_A3": 10.2, "Bader_charge_e": -1.24}, "top_over_its_two_ends_eV": {"r²SCAN": [-0.02, -0.02]}, "top_over_the_lowest_form_eV": {"r²SCAN": 0.0}}], "lowest_route_in_any_direction": {"hops_in_a_repeat": 2, "repeat_A": 3.15, "highest_hop": 1, "migration_barrier_eV": {"r²SCAN": 0.02, "PBEsol": 0.07, "RPBE": 0.1}}}], "at_the_interface": [{"defect": "O on a site", "searched": {"PET-MAD": {"starts": 46, "forms": 30}, "r²SCAN": {"forms": 3}}, "forms": [{"form": "A", "O": {"height_A": -0.04, "neighbours_A": {"Ta": [2.03, 2.14, 2.14], "Mo": [2.12, 2.27], "N": [2.69]}, "next_atom_beyond_those_A": 3.39, "Voronoi_volume_A3": 13.4, "from_the_nearest_Mo_site_A": 1.69, "Bader_charge_e": -1.3}, "over_the_lowest_form_eV": {"r²SCAN": 0.0}}, {"form": "B", "O": {"height_A": -0.03, "neighbours_A": {"Ta": [2.01, 2.13, 2.16], "Mo": [2.09, 2.31]}, "next_atom_beyond_those_A": 2.69, "Voronoi_volume_A3": 13.4, "from_the_nearest_Mo_site_A": 1.82, "Bader_charge_e": -1.3}, "over_the_lowest_form_eV": {"r²SCAN": 0.06}}], "lowest_form_over_the_lowest_state_of_O_here_eV": {"r²SCAN": 1.68, "PBEsol": 1.51, "RPBE": 1.39}}, {"defect": "O as an interstitial", "searched": {"PET-MAD": {"starts": 224, "forms": 77, "paths": 468}, "r²SCAN": {"forms": 23, "paths": 18, "further_tops_looked_at": 8}}, "forms": [{"form": "A", "O": {"height_A": 0.34, "neighbours_A": {"Ta": [2.01, 2.05, 2.1], "Mo": [2.14, 2.17]}, "next_atom_beyond_those_A": 2.77, "Voronoi_volume_A3": 10.3, "Bader_charge_e": -1.36}, "over_the_lowest_form_eV": {"r²SCAN": 0.0}}, {"form": "B", "O": {"height_A": 0.33, "neighbours_A": {"Ta": [2.02, 2.06, 2.07], "Mo": [2.11, 2.22]}, "next_atom_beyond_those_A": 2.7, "Voronoi_volume_A3": 10.2, "Bader_charge_e": -1.36}, "over_the_lowest_form_eV": {"r²SCAN": 0.07}}, {"form": "C", "O": {"height_A": 0.35, "neighbours_A": {"Ta": [2.0, 2.03, 2.11], "Mo": [2.11, 2.22]}, "next_atom_beyond_those_A": 2.82, "Voronoi_volume_A3": 10.4, "Bader_charge_e": -1.35}, "over_the_lowest_form_eV": {"r²SCAN": 0.13}}, {"form": "D", "O": {"height_A": 0.13, "neighbours_A": {"Ta": [2.0, 2.03, 2.13], "Mo": [2.06, 2.12]}, "next_atom_beyond_those_A": 2.57, "Voronoi_volume_A3": 10.0, "Bader_charge_e": -1.34}, "over_the_lowest_form_eV": {"r²SCAN": 0.25}}, {"form": "E", "O": {"height_A": 0.68, "neighbours_A": {"Ta": [1.94, 1.97, 1.99], "Mo": [2.03]}, "next_atom_beyond_those_A": 2.54, "Voronoi_volume_A3": 10.6, "Bader_charge_e": -1.32}, "over_the_lowest_form_eV": {"r²SCAN": 0.36}}, {"form": "F", "O": {"height_A": 0.66, "neighbours_A": {"Ta": [1.95, 1.97, 2.0], "Mo": [2.05]}, "next_atom_beyond_those_A": 2.58, "Voronoi_volume_A3": 10.6, "Bader_charge_e": -1.32}, "over_the_lowest_form_eV": {"r²SCAN": 0.4}}, {"form": "G", "O": {"height_A": 0.14, "neighbours_A": {"Ta": [1.99, 2.03, 2.15], "Mo": [2.03, 2.15]}, "next_atom_beyond_those_A": 2.56, "Voronoi_volume_A3": 10.0, "Bader_charge_e": -1.34}, "over_the_lowest_form_eV": {"r²SCAN": 0.44}}, {"form": "H", "O": {"height_A": 0.12, "neighbours_A": {"Mo": [2.02, 2.21, 2.58], "Ta": [2.04, 2.06, 2.07], "N": [2.58]}, "next_atom_beyond_those_A": 3.39, "Voronoi_volume_A3": 9.8, "Bader_charge_e": -1.35}, "over_the_lowest_form_eV": {"r²SCAN": 0.54}}, {"form": "I", "O": {"height_A": 0.15, "neighbours_A": {"Ta": [1.98, 2.02, 2.16], "Mo": [2.01, 2.21]}, "next_atom_beyond_those_A": 2.56, "Voronoi_volume_A3": 10.1, "Bader_charge_e": -1.34}, "over_the_lowest_form_eV": {"r²SCAN": 0.75}}, {"form": "J", "O": {"height_A": 0.5, "neighbours_A": {"Ta": [1.99, 1.99, 2.0], "Mo": [2.06]}, "next_atom_beyond_those_A": 2.65, "Voronoi_volume_A3": 10.3, "Bader_charge_e": -1.34}, "over_the_lowest_form_eV": {"r²SCAN": 0.79}}, {"form": "K", "O": {"height_A": 0.7, "neighbours_A": {"Ta": [1.93, 1.94, 1.98], "Mo": [2.04]}, "next_atom_beyond_those_A": 2.59, "Voronoi_volume_A3": 10.4, "Bader_charge_e": -1.32}, "over_the_lowest_form_eV": {"r²SCAN": 0.91}}, {"form": "L", "O": {"height_A": 0.14, "neighbours_A": {"Mo": [1.98, 2.36, 2.53], "Ta": [1.98, 2.07, 2.09], "N": [2.57]}, "next_atom_beyond_those_A": 3.42, "Voronoi_volume_A3": 9.9, "Bader_charge_e": -1.34}, "over_the_lowest_form_eV": {"r²SCAN": 1.08}}, {"form": "M", "O": {"height_A": 0.28, "neighbours_A": {"Mo": [1.92], "Ta": [1.95, 2.0, 2.01]}, "next_atom_beyond_those_A": 2.47, "Voronoi_volume_A3": 10.4, "Bader_charge_e": -1.32}, "over_the_lowest_form_eV": {"r²SCAN": 1.34}}], "lowest_form_over_the_lowest_state_of_O_here_eV": {"r²SCAN": 0.0, "PBEsol": 0.0, "RPBE": 0.0}, "main_hops": [{"hop": 1, "between_forms": ["E", "G"], "atoms_that_move_A": [["O", 1.68]], "O_at_the_top": {"height_A": 0.13, "neighbours_A": {"Ta": [1.96, 1.98], "Mo": [2.04, 2.07]}, "next_atom_beyond_those_A": 2.69, "Voronoi_volume_A3": 11.0, "Bader_charge_e": -1.33}, "top_over_its_two_ends_eV": {"r²SCAN": [1.2, 1.13]}, "top_over_the_lowest_form_eV": {"r²SCAN": 1.56}}, {"hop": 2, "between_forms": ["I", "C"], "atoms_that_move_A": [["O", 2.08]], "O_at_the_top": {"height_A": 0.55, "neighbours_A": {"Ta": [1.92, 1.92, 2.24], "Mo": [1.97], "N": [2.38]}, "next_atom_beyond_those_A": 2.91, "Voronoi_volume_A3": 11.1, "Bader_charge_e": -1.31}, "top_over_its_two_ends_eV": {"r²SCAN": [0.92, 1.54]}, "top_over_the_lowest_form_eV": {"r²SCAN": 1.67}}, {"hop": 3, "between_forms": ["F", "G"], "atoms_that_move_A": [["O", 1.84]], "O_at_the_top": {"height_A": 0.54, "neighbours_A": {"Ta": [1.93, 1.93, 2.24], "Mo": [1.97], "N": [2.38]}, "next_atom_beyond_those_A": 2.93, "Voronoi_volume_A3": 11.1, "Bader_charge_e": -1.31}, "top_over_its_two_ends_eV": {"r²SCAN": [1.28, 1.24]}, "top_over_the_lowest_form_eV": {"r²SCAN": 1.68}}, {"hop": 4, "between_forms": ["E", "D"], "atoms_that_move_A": [["O", 1.78]], "O_at_the_top": {"height_A": 0.5, "neighbours_A": {"Ta": [1.93, 1.93, 2.28], "Mo": [1.97], "N": [2.39]}, "next_atom_beyond_those_A": 2.9, "Voronoi_volume_A3": 11.0, "Bader_charge_e": -1.31}, "top_over_its_two_ends_eV": {"r²SCAN": [1.4, 1.51]}, "top_over_the_lowest_form_eV": {"r²SCAN": 1.76}}, {"hop": 5, "between_forms": ["L", "J"], "atoms_that_move_A": [["O", 1.62]], "O_at_the_top": {"height_A": 0.12, "neighbours_A": {"Ta": [1.96, 2.01], "Mo": [2.04, 2.05]}, "next_atom_beyond_those_A": 2.69, "Voronoi_volume_A3": 10.4, "Bader_charge_e": -1.34}, "top_over_its_two_ends_eV": {"r²SCAN": [0.95, 1.23]}, "top_over_the_lowest_form_eV": {"r²SCAN": 2.03}}, {"hop": 6, "between_forms": ["K", "H"], "atoms_that_move_A": [["O", 1.73]], "O_at_the_top": {"height_A": 0.22, "neighbours_A": {"Ta": [1.96, 1.97], "Mo": [2.0, 2.21]}, "next_atom_beyond_those_A": 2.59, "Voronoi_volume_A3": 10.5, "Bader_charge_e": -1.33}, "top_over_its_two_ends_eV": {"r²SCAN": [1.16, 1.53]}, "top_over_the_lowest_form_eV": {"r²SCAN": 2.07}}, {"hop": 7, "between_forms": ["M", "J"], "atoms_that_move_A": [["O", 1.71]], "O_at_the_top": {"height_A": 0.03, "neighbours_A": {"Ta": [1.95, 2.01], "Mo": [1.97, 2.04]}, "next_atom_beyond_those_A": 2.78, "Voronoi_volume_A3": 10.4, "Bader_charge_e": -1.34}, "top_over_its_two_ends_eV": {"r²SCAN": [0.86, 1.41]}, "top_over_the_lowest_form_eV": {"r²SCAN": 2.21}}, {"hop": 8, "between_forms": ["L", "K"], "atoms_that_move_A": [["O", 1.83]], "O_at_the_top": {"height_A": 0.12, "neighbours_A": {"Ta": [1.95, 1.99], "Mo": [2.0, 2.08]}, "next_atom_beyond_those_A": 2.72, "Voronoi_volume_A3": 10.5, "Bader_charge_e": -1.34}, "top_over_its_two_ends_eV": {"r²SCAN": [1.14, 1.31]}, "top_over_the_lowest_form_eV": {"r²SCAN": 2.21}}], "lowest_route_along_[-111]": {"hops_in_a_repeat": 12, "repeat_A": {"[-111]": 13.64, "[1-12]": 7.72}, "highest_hop": 8, "migration_barrier_eV": {"r²SCAN": 2.21, "PBEsol": 1.99, "RPBE": 1.92}}, "lowest_route_along_[1-12]": {"hops_in_a_repeat": 6, "repeat_A": {"[-111]": 0.0, "[1-12]": 7.72}, "highest_hop": 4, "migration_barrier_eV": {"r²SCAN": 1.76, "PBEsol": 1.74, "RPBE": 1.54}}}], "result": {"in the perfect crystal": {"carried_in_r²SCAN_by": "O as an interstitial", "activation_energy_eV": {"r²SCAN": 0.02, "PBEsol": 0.07, "RPBE": 0.1}}, "along [-111]": {"carried_in_r²SCAN_by": "O as an interstitial", "activation_energy_eV": {"r²SCAN": 2.21, "PBEsol": 1.99, "RPBE": 1.92}}, "along [1-12]": {"carried_in_r²SCAN_by": "O as an interstitial", "activation_energy_eV": {"r²SCAN": 1.76, "PBEsol": 1.74, "RPBE": 1.54}}, "segregation_energy_eV_negative_if_bound": {"r²SCAN": -2.6, "PBEsol": -2.36, "RPBE": -2.23}, "easiest_top_over_the_lowest_state_in_the_perfect_crystal_eV": {"r²SCAN": -0.84, "PBEsol": -0.63, "RPBE": -0.69}, "easiest_direction_less_the_perfect_crystal_eV": {"r²SCAN": 1.74, "PBEsol": 1.66, "RPBE": 1.44}, "agreement": "The methods agree on the sign. In r²SCAN, PBEsol and RPBE the activation energy is higher along the interface. They span 0.30 eV, or 17% of the largest.", "with_the_segregation_energy_counted": {"about": "That difference plus the segregation energy is the change in the activation energy of the flux of O, while it's dilute and in equilibrium with the perfect crystal. A strongly bound one soon fills its sites, and then gains less.", "easiest_direction_less_the_perfect_crystal_eV": {"r²SCAN": -0.87, "PBEsol": -0.7, "RPBE": -0.79}, "agreement": "The methods agree on the sign. In r²SCAN, PBEsol and RPBE that flux has a lower activation energy along the interface. They span 0.17 eV, or 20% of the largest."}, "log10_rates": {"about": "The common logarithm of (kT/h) exp(−E/kT), per second, with that activation energy as E. The prefactor is assumed, and entropies and correlation are left out, so it may be off by a few powers of ten.", "at_100_C": {"easiest direction": {"r²SCAN": -10.9, "PBEsol": -10.6, "RPBE": -7.9, "spread": 3.0}, "perfect crystal": {"r²SCAN": 12.6, "PBEsol": 11.9, "RPBE": 11.5, "spread": 1.1}}, "at_400_C": {"easiest direction": {"r²SCAN": -0.0, "PBEsol": 0.1, "RPBE": 1.6, "spread": 1.6}, "perfect crystal": {"r²SCAN": 13.0, "PBEsol": 12.6, "RPBE": 12.4, "spread": 0.6}}}}, "structures": {"of": "O as an interstitial, at the interface, relaxed in r²SCAN", "cell_A": [[0.0, 7.7175, 0.0], [-13.6428, 0.0, 0.0], [-0.8689, -1.413, 24.5561]], "interface_at_z_A": 12.28, "symbols": "Mo Mo Mo Mo Mo Mo Mo Mo Mo Mo Mo Mo Mo Mo Mo N N N N N N N N N N N N N N Ta Ta Ta Ta Ta Ta Ta Ta Ta Ta Ta Ta Ta Ta Mo Mo Mo Mo Mo Mo Mo Mo Mo Mo Mo Mo Mo Mo Mo Mo Mo Mo Mo Mo Mo Mo Mo Mo Mo Mo Mo Mo Mo Mo Mo Mo Mo Mo Mo Mo Mo Mo Mo Mo Mo Mo Mo Mo Mo Mo Mo Mo Mo Mo Mo Mo Mo Mo Mo Mo Mo Mo Mo Mo Mo Mo Mo Mo Mo Mo Mo Mo Mo Mo Mo Mo Mo Mo Mo Ta Ta Ta Ta Ta Ta Ta Ta Ta Ta Ta Ta Ta Ta N N N N N N N N N N N N N N Ta Ta Ta Ta Ta Ta Ta Ta Ta Ta Ta Ta Ta Ta N N N N N N N N N N N N N N Ta Ta Ta Ta Ta Ta Ta Ta Ta Ta Ta Ta Ta Ta O", "lowest_form_A": [[1.03, -1.68, 24.53], [0.11, -6.86, 24.51], [-0.8, -4.3, 24.51], [3.75, -1.59, 24.49], [2.85, -6.74, 24.52], [1.95, -4.21, 24.54], [6.5, -1.71, 24.45], [5.58, -6.8, 24.46], [4.66, -4.19, 24.46], [9.23, -1.82, 24.5], [8.32, -6.94, 24.47], [7.41, -4.33, 24.46], [11.92, -1.76, 24.55], [11.88, -5.52, 0.0], [10.12, -4.39, 24.54], [12.66, -4.96, 20.65], [9.75, -4.38, 20.65], [6.84, -3.89, 20.66], [3.92, -3.42, 20.68], [0.98, -2.83, 20.67], [11.69, -2.18, 20.65], [8.79, -1.64, 20.65], [5.87, -8.88, 20.66], [2.94, -8.38, 20.68], [0.0, -7.75, 20.65], [10.72, -7.13, 20.65], [7.82, -6.62, 20.65], [4.9, -6.15, 20.67], [1.96, -5.61, 20.68], [12.35, -6.58, 22.11], [9.42, -5.96, 22.14], [6.52, -5.57, 22.13], [3.61, -5.16, 22.14], [0.66, -4.51, 22.12], [11.37, -3.78, 22.12], [8.45, -3.24, 22.14], [5.56, -2.87, 22.14], [2.63, -2.4, 22.14], [-0.32, -1.69, 22.12], [10.4, -8.71, 22.13], [7.48, -8.26, 22.13], [4.59, -7.88, 22.14], [1.64, -7.33, 22.13], [0.99, -1.58, 2.21], [0.08, -6.74, 2.21], [12.82, -4.18, 2.2], [3.73, -1.56, 2.17], [2.81, -6.71, 2.18], [1.9, -4.15, 2.2], [6.45, -1.58, 2.13], [5.54, -6.71, 2.15], [4.64, -4.14, 2.16], [9.16, -1.61, 2.15], [8.26, -6.74, 2.14], [7.36, -4.16, 2.13], [11.9, -1.62, 2.19], [10.99, -6.76, 2.18], [10.07, -4.19, 2.17], [0.08, -2.88, 4.4], [12.81, -0.31, 4.41], [11.89, -5.46, 4.4], [2.82, -2.88, 4.4], [1.91, -0.31, 4.4], [1.0, -5.46, 4.4], [5.54, -2.88, 4.39], [4.64, -0.3, 4.39], [3.73, -5.45, 4.4], [8.26, -2.89, 4.38], [7.35, -0.31, 4.38], [6.44, -5.45, 4.38], [10.98, -2.89, 4.4], [10.07, -0.32, 4.39], [9.16, -5.46, 4.38], [12.81, -4.18, 6.62], [11.9, -1.61, 6.62], [10.98, -6.76, 6.62], [1.91, -4.17, 6.63], [1.0, -1.6, 6.62], [0.09, -6.75, 6.62], [4.64, -4.17, 6.64], [3.73, -1.6, 6.64], [2.83, -6.74, 6.63], [7.35, -4.18, 6.64], [6.45, -1.61, 6.64], [5.54, -6.75, 6.64], [10.07, -4.19, 6.62], [9.16, -1.62, 6.63], [8.26, -6.76, 6.63], [11.91, -5.49, 8.82], [11.0, -2.92, 8.84], [10.08, -8.08, 8.84], [1.01, -5.46, 8.82], [0.08, -2.89, 8.82], [12.82, -8.05, 8.82], [3.74, -5.45, 8.87], [2.83, -2.88, 8.86], [1.92, -8.02, 8.85], [6.45, -5.47, 8.89], [5.55, -2.89, 8.89], [4.64, -8.03, 8.89], [9.18, -5.51, 8.86], [8.26, -2.93, 8.87], [7.35, -8.06, 8.88], [11.0, -6.88, 11.05], [10.05, -4.28, 11.04], [9.2, -1.74, 11.09], [0.12, -6.76, 11.06], [12.9, -4.18, 11.02], [11.91, -1.68, 11.06], [2.82, -6.64, 11.08], [1.93, -4.1, 11.04], [1.02, -1.56, 11.04], [5.54, -6.74, 11.12], [4.64, -4.11, 11.12], [3.73, -1.51, 11.11], [8.26, -6.88, 11.09], [7.38, -4.26, 11.12], [6.47, -1.64, 11.12], [12.46, -6.66, 13.47], [9.26, -5.98, 13.45], [6.48, -5.53, 13.46], [3.61, -5.13, 13.45], [0.66, -4.53, 13.46], [11.36, -3.58, 13.44], [8.43, -3.21, 13.46], [5.54, -2.84, 13.46], [2.65, -2.4, 13.45], [-0.28, -1.69, 13.48], [10.36, -0.94, 13.46], [7.44, -8.25, 13.46], [4.57, -7.85, 13.46], [1.68, -7.33, 13.47], [12.67, -4.96, 14.92], [9.73, -4.35, 14.94], [6.83, -3.87, 14.94], [3.92, -3.4, 14.92], [0.99, -2.83, 14.92], [11.69, -2.16, 14.96], [8.77, -1.61, 14.94], [5.86, -1.15, 14.94], [2.95, -8.38, 14.92], [0.02, -7.75, 14.95], [10.71, -7.12, 14.96], [7.79, -6.61, 14.95], [4.88, -6.14, 14.94], [1.97, -5.61, 14.91], [12.35, -6.62, 16.35], [9.42, -6.05, 16.35], [6.5, -5.54, 16.36], [3.58, -5.03, 16.35], [0.66, -4.46, 16.35], [11.37, -3.86, 16.34], [8.45, -3.3, 16.35], [5.53, -2.8, 16.36], [2.61, -2.28, 16.35], [-0.31, -1.68, 16.36], [10.4, -1.08, 16.36], [7.47, -8.28, 16.36], [4.55, -7.78, 16.36], [1.64, -7.23, 16.36], [12.67, -4.98, 17.79], [9.75, -4.4, 17.79], [6.83, -3.89, 17.8], [3.91, -3.37, 17.8], [0.98, -2.8, 17.8], [11.7, -2.21, 17.79], [8.78, -1.65, 17.8], [5.86, -1.15, 17.8], [2.93, -8.34, 17.8], [0.01, -7.75, 17.8], [10.72, -7.16, 17.79], [7.8, -6.63, 17.8], [4.88, -6.12, 17.8], [1.96, -5.57, 17.8], [12.35, -6.63, 19.23], [9.43, -6.06, 19.24], [6.51, -5.55, 19.24], [3.58, -5.04, 19.25], [0.66, -4.46, 19.24], [11.37, -3.86, 19.23], [8.45, -3.31, 19.24], [5.53, -2.81, 19.24], [2.61, -2.28, 19.25], [-0.32, -1.68, 19.24], [10.4, -8.81, 19.24], [7.48, -8.29, 19.24], [4.56, -7.79, 19.25], [1.63, -7.23, 19.24], [11.0, -5.42, 12.62]], "top_of_the_easiest_route_A": [[1.03, -1.68, 24.53], [0.11, -6.86, 24.51], [-0.8, -4.3, 24.51], [3.75, -1.59, 24.49], [2.85, -6.74, 24.52], [1.95, -4.21, 24.54], [6.5, -1.71, 24.45], [5.58, -6.8, 24.46], [4.66, -4.19, 24.46], [9.23, -1.82, 24.5], [8.32, -6.94, 24.47], [7.41, -4.33, 24.46], [11.92, -1.76, 24.55], [11.88, -5.52, 0.0], [10.12, -4.39, 24.54], [12.66, -4.96, 20.65], [9.75, -4.38, 20.65], [6.84, -3.89, 20.66], [3.92, -3.42, 20.68], [0.98, -2.83, 20.67], [11.69, -2.18, 20.65], [8.79, -1.64, 20.65], [5.87, -8.88, 20.66], [2.94, -8.38, 20.68], [0.0, -7.75, 20.65], [10.72, -7.13, 20.65], [7.82, -6.62, 20.65], [4.9, -6.15, 20.67], [1.96, -5.61, 20.68], [12.35, -6.58, 22.11], [9.42, -5.96, 22.14], [6.52, -5.57, 22.13], [3.61, -5.16, 22.14], [0.66, -4.51, 22.12], [11.37, -3.78, 22.12], [8.45, -3.24, 22.14], [5.56, -2.87, 22.14], [2.63, -2.4, 22.14], [-0.32, -1.69, 22.12], [10.4, -8.71, 22.13], [7.48, -8.26, 22.13], [4.59, -7.88, 22.14], [1.64, -7.33, 22.13], [0.99, -1.59, 2.21], [0.08, -6.75, 2.21], [12.82, -4.18, 2.19], [3.73, -1.57, 2.16], [2.81, -6.72, 2.17], [1.9, -4.15, 2.19], [6.45, -1.58, 2.13], [5.54, -6.72, 2.14], [4.64, -4.14, 2.15], [9.16, -1.61, 2.15], [8.26, -6.75, 2.13], [7.35, -4.16, 2.13], [11.9, -1.62, 2.18], [10.98, -6.76, 2.17], [10.07, -4.19, 2.16], [0.08, -2.89, 4.39], [12.8, -0.32, 4.39], [11.89, -5.46, 4.39], [2.83, -2.88, 4.39], [1.92, -0.32, 4.39], [1.0, -5.46, 4.39], [5.54, -2.88, 4.38], [4.64, -0.31, 4.38], [3.74, -5.45, 4.38], [8.25, -2.89, 4.37], [7.35, -0.31, 4.37], [6.45, -5.46, 4.37], [10.98, -2.9, 4.38], [10.07, -0.32, 4.37], [9.16, -5.47, 4.37], [12.81, -4.19, 6.6], [11.89, -1.62, 6.59], [10.98, -6.77, 6.6], [1.92, -4.18, 6.61], [1.0, -1.61, 6.6], [0.08, -6.76, 6.59], [4.64, -4.18, 6.63], [3.74, -1.61, 6.62], [2.83, -6.75, 6.61], [7.35, -4.19, 6.63], [6.45, -1.62, 6.63], [5.55, -6.76, 6.63], [10.07, -4.19, 6.6], [9.16, -1.62, 6.62], [8.26, -6.76, 6.62], [11.89, -5.49, 8.78], [10.99, -2.93, 8.82], [10.07, -8.09, 8.82], [1.0, -5.46, 8.77], [0.09, -2.91, 8.79], [12.82, -8.06, 8.78], [3.75, -5.45, 8.85], [2.84, -2.89, 8.84], [1.93, -8.04, 8.8], [6.45, -5.48, 8.88], [5.55, -2.89, 8.88], [4.65, -8.05, 8.86], [9.16, -5.5, 8.84], [8.26, -2.94, 8.86], [7.35, -8.07, 8.87], [10.93, -6.88, 10.98], [10.09, -4.33, 11.04], [9.19, -1.76, 11.07], [0.06, -6.76, 10.85], [12.79, -4.25, 11.03], [11.9, -1.69, 11.02], [2.86, -6.68, 11.0], [1.9, -4.14, 11.03], [0.98, -1.69, 10.99], [5.56, -6.74, 11.11], [4.64, -4.12, 11.11], [3.71, -1.53, 11.1], [8.28, -6.88, 11.1], [7.38, -4.26, 11.11], [6.47, -1.65, 11.12], [12.1, -6.46, 13.48], [9.34, -5.9, 13.45], [6.5, -5.53, 13.46], [3.61, -5.13, 13.44], [0.65, -4.41, 13.47], [11.34, -3.7, 13.46], [8.43, -3.2, 13.46], [5.54, -2.85, 13.46], [2.62, -2.4, 13.46], [-0.33, -1.56, 13.54], [10.36, -0.97, 13.46], [7.47, -8.23, 13.46], [4.65, -7.86, 13.45], [1.89, -7.39, 13.47], [12.63, -4.93, 14.94], [9.73, -4.34, 14.94], [6.83, -3.87, 14.94], [3.92, -3.4, 14.92], [0.96, -2.81, 14.93], [11.69, -2.15, 14.96], [8.78, -1.61, 14.95], [5.88, -1.15, 14.95], [2.98, -8.38, 14.96], [-0.0, -7.8, 15.08], [10.69, -7.1, 14.96], [7.8, -6.6, 14.95], [4.9, -6.14, 14.93], [1.96, -5.62, 14.89], [12.35, -6.62, 16.36], [9.41, -6.04, 16.36], [6.5, -5.54, 16.36], [3.58, -5.03, 16.35], [0.65, -4.46, 16.35], [11.36, -3.84, 16.36], [8.44, -3.3, 16.36], [5.53, -2.8, 16.36], [2.61, -2.28, 16.36], [-0.32, -1.68, 16.39], [10.39, -1.08, 16.36], [7.48, -8.27, 16.36], [4.57, -7.78, 16.36], [1.63, -7.23, 16.36], [12.67, -4.97, 17.8], [9.75, -4.4, 17.8], [6.83, -3.89, 17.8], [3.91, -3.38, 17.8], [0.99, -2.81, 17.81], [11.69, -2.2, 17.81], [8.78, -1.65, 17.8], [5.86, -1.15, 17.8], [2.94, -8.34, 17.81], [0.01, -7.74, 17.81], [10.72, -7.16, 17.8], [7.8, -6.62, 17.8], [4.88, -6.12, 17.8], [1.96, -5.57, 17.8], [12.35, -6.63, 19.24], [9.43, -6.06, 19.24], [6.5, -5.55, 19.24], [3.58, -5.04, 19.24], [0.66, -4.46, 19.24], [11.37, -3.86, 19.24], [8.45, -3.31, 19.24], [5.53, -2.81, 19.24], [2.61, -2.28, 19.25], [-0.32, -1.68, 19.25], [10.4, -8.81, 19.24], [7.48, -8.29, 19.24], [4.56, -7.79, 19.25], [1.64, -7.23, 19.25], [0.11, -7.17, 12.78]]}, "notes_on_the_results": {"doubts": ["For O as an interstitial, in the perfect crystal: its path is nearly flat, and in r²SCAN, PBEsol and RPBE the point that the search took for its top lies under its lowest form, so the energies count from that point, and the barrier is the size of their difference."]}, "run_times": ["search for forms and paths on the learned potential PET-MAD, 13 runs (128 to 189 atoms): 4 to 2,205 s each on 8 vCPUs (AMD EPYC, Intel Xeon).", "search for forms and paths on the learned potential PET-MAD (189 atoms): 5,298 s on 16 vCPUs (AMD EPYC).", "r²SCAN relaxations of forms, paths and saddles in the DFT code, 48 runs (188 to 189 atoms): 235 to 4,119 s each on 16 vCPUs (AMD EPYC, Intel Xeon, Intel Xeon 6975P-C, Intel Xeon Platinum 8375C, Intel Xeon Platinum 8488C).", "r²SCAN single point, with a search for lower electronic states, in the DFT code, 4 runs (128 to 188 atoms): 411 to 3,821 s each on 16 vCPUs (AMD EPYC, Intel Xeon, Intel Xeon 6975P-C).", "PBEsol stresses of the perfect crystal, for its lattice, in the DFT code (1 atoms): 5 s on 16 vCPUs (AMD EPYC).", "PBEsol single point, with a search for lower electronic states, in the DFT code, 7 runs (129 to 189 atoms): 31 to 48 s each on one H100.", "RPBE stresses of the perfect crystal, for its lattice, in the DFT code (1 atoms): 4 s on 16 vCPUs (AMD EPYC).", "RPBE single point, with a search for lower electronic states, in the DFT code, 6 runs (129 to 189 atoms): 20 to 42 s each on one H100.", "r²SCAN single point, with a search for lower electronic states, in the DFT code, 24 runs (128 to 189 atoms): 33 to 104 s each on one H100.", "PBEsol single point, with a search for lower electronic states, in the DFT code, 3 runs (128 to 188 atoms): 219 to 1,304 s each on 16 vCPUs (AMD EPYC, Intel Xeon, Intel Xeon 6975P-C).", "RPBE single point, with a search for lower electronic states, in the DFT code, 4 runs (128 to 188 atoms): 174 to 2,059 s each on 16 vCPUs (AMD EPYC, AMD EPYC 9755, Intel Xeon).", "r²SCAN relaxations of forms, paths and saddles in the DFT code, 4 runs (128 to 129 atoms): 801 to 2,592 s each on 8 vCPUs (AMD EPYC 9755, Intel Xeon)."]}